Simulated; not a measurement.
{"formula": "Fr4AuBr3", "space_group": "Cmmm", "property": "band gap", "method": {"name": "HSE06, without phonons or spin–orbit coupling, but for the values that name the coupling", "program": "dft", "known_error": "In our tests on 150 semiconductors to which it gave 1 to 4 eV, HSE06 missed the measured gap by 0.3 eV on average, and was up to about 1 eV too narrow in ionic ones."}, "notes": ["The change that spin–orbit coupling makes to the gap is from HSE06 made self-consistent with it.", "In our tests on 16 gaps under 4 eV, HSE06 with the coupling was 0.2 eV narrower than measured on average, and it can be 1 eV narrower in an ionic crystal.", "Coordinates of k are in the reciprocal axes of the conventional cell.", "The remaining notes are on the crystal's structure and ground state.", "Nearly all the compounds of Fr from which the hull is built are copies of like elements' compounds, so a missing competing phase is likelier than usual."], "structure": {"cell": {"a": 10.393, "b": 14.666, "c": 5.178}, "sites": [["Fr", "4g", 0.2521, 0, 0], ["Fr", "4j", 0, 0.2516, 0.5], ["Au", "2c", 0.5, 0, 0.5], ["Br", "2d", 0, 0, 0.5], ["Br", "4e", 0.25, 0.25, 0]], "relaxed_in": "r²SCAN+rVV10", "starting_structure": "a guess, made by putting other elements into another crystal's structure, with its cell estimated from like compounds, by learned potentials and a fit to DFT's volumes"}, "values": {"band_gap_eV": 3.64, "gap_type": "indirect", "valence_top_at": "zone-boundary point k = (0.5, 0.5, 0.5)", "conduction_bottom_at": "zone-boundary point k = (0.5, 0.5, 0)", "least_direct_gap_eV": 3.85, "least_direct_gap_at": "zone-boundary point k = (0.5, 0.5, 0)", "band_gap_with_spin_orbit_eV": 3.57, "least_direct_gap_with_spin_orbit_eV": 3.77}, "ground_state": {"method": "r²SCAN+rVV10", "program": "dft", "energy_above_hull_meV_per_atom": 70, "band_gap_eV": 3.35, "band_gap_with_spin_orbit_eV": 3.27, "magnetic_order": "none"}, "run_times": {"this_property": ["HSE06 single point (8 atoms, 16 k-points): 22 s on 16 vCPUs (Intel Xeon).", "HSE06 single point with band energies (8 atoms, 12 k-points, bands at 1 k-point): 7 s on 16 vCPUs (Intel Xeon).", "HSE06+SOC single point with band energies (8 atoms, 12 k-points, bands at 1 k-point): 8.0 min on 32 vCPUs (Intel Xeon).", "Together these used 4.4 vCPU-hours."]}}